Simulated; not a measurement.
{"capacitor": "A film of polar (Pca2₁) Hf₀.₅Zr₀.₅O₂ (001), 8 cation planes thick, at the polar bulk's lattice, between Ti-ended TiN(111) electrodes, polarised upwards, with one O vacancy in the outermost layer at the bottom face", "model": "It's a periodic stack at 0 K, which starts as one domain with abrupt, coherent interfaces, though the search may move their outermost anions. One slab of the electrode joins the film's top to the next image's bottom, which shorts the capacitor. The cell's area is 79.2 Å², each plane has 6 of the film's cations, and the electrodes are strained onto it. The alloy is one ordered arrangement, with the same composition in every layer, so its gap can differ from a random alloy's. Unless a change is named, the film starts stoichiometric, with each face ending in half of a plane of O, one for each outermost cation. Polarisation is counted from the cubic fluorite's, with every O kept between its two planes of cations.", "method": "Plane-wave PAW DFT in VASP 6.6.1 at 520 eV, with 2 irreducible k-points, Gaussian smearing of 0.15 eV and no spin. For each face the learned potential PET-MAD proposed structures, from a basin-hopping search of the registry and the outermost atoms' places, at one orientation of the electrode. Where it found several low ones, they were ranked by three DFT steps each, in a film of 6 cation planes whose middle was held as in the bulk. The whole stack's atoms and its third cell vector were then relaxed in r²SCAN+rVV10, with PET-MAD proposing the steps. Every other method is a single point on that structure. In that relaxed stack PET-MAD tried 18 anions to take. After three DFT steps its best starts had 1.30 eV, 0.35 eV, 0.93 eV (from the unrelaxed site), 0.30 eV and 0.00 eV over the one that was relaxed in r²SCAN+rVV10, as a neutral cell. The defect repeats every 79 Å² (1.3×10¹⁴ cm⁻²), with its nearest image 5.2 Å away. A defect can trade electrons with the electrodes, and a charged one is then a sheet of charge, which can cost more than a dilute one would. The O goes to O₂ at 0 K, with no zero-point energy or correction of the molecule's binding. Where atoms took each other's sites, the defect is given where it ended. The emptied site is carried with the cation planes beside it. The bands' shifts are those of the electrostatic potential at the cations. A barrier is the distance from the Fermi level to the film's band edge, extrapolated to its outermost cations along the straight line of the electrostatic potential at its middle's atoms, whose slope is the field. In a polar (001) fluorite that line is fitted with a tail from each face, which falls to 31% a plane, so its field is the one that the middle would have without the faces' distortions. r²SCAN+rVV10's edges are those of a crystal that repeats the film's middle, on a Γ-centred mesh and without spin–orbit coupling. A layer's offset is null where it lacks a fifth or more of the bulk's anions. The outermost layer has the O on both sides of the outermost cations.", "known_errors": "These energies have no measured values to be checked against. Faces of nearly the same energy can have very different barriers, and the search can miss a lower one. Between HfO₂, Hf₀.₅Zr₀.₅O₂ and ZrO₂ on one electrode, beyond the usual shift between those films, 30% of the barriers differed by over 0.25 eV (14% of their mean), and the worst by 2.5 eV, which can reverse the change on switching. So such a difference may come from the face that was found, and not from the film or electrode.", "numerical_checks": "The relaxation took 7 DFT points, and left a largest force of 0.026 eV/Å. A single point with spin ended with moments of up to 0.31 µB, on Ti, and an energy 0.178 eV a cell lower.", "the_film's_bulk": {"lattice": "stress-free", "atoms_in_its_cell": 12, "that_cell's_r²SCAN+rVV10_edges_A": [5.245, 5.035, 5.057], "angles_deg": [90.0, 90.0, 90.0], "gaps_eV": {"r²SCAN+rVV10": 4.59, "PBEsol": 4.03, "LDA": 3.97, "RPBE": 4.14, "TASK": 5.33, "HSE06": 5.75}, "the_polar_phase's_r²SCAN+rVV10_polarisation_across_the_film_uC_per_cm2": 54.7, "its_PBEsol_optical_permittivity": 5.22}, "the_electrodes": {"crystal": "rock-salt TiN", "face": "Ti-ended TiN(111)", "r²SCAN+rVV10_bulk_a_b_c_A": [4.222, 4.222, 4.222], "principal_strains_to_fit_the_film_percent": [1.4, 1.2], "atomic_planes": 7, "atoms_in_its_first_plane": {"Ti": 10}}, "energy_to_make_it_eV": {"r²SCAN+rVV10": 5.66, "PBEsol": 5.24, "LDA": 5.76, "RPBE": 4.64, "the_methods_agree_in_sign": "yes", "PBEsol_on_a_finer_k-mesh": 5.23, "r²SCAN+rVV10_with_spin": 5.59}, "without_the_defect": {"outcome": "It stays polar, with 90% of the bulk's polarisation across its middle, though at a face it became distorted.", "r²SCAN+rVV10_barriers_at_the_bottom_and_top_eV": {"for_electrons": [0.93, 0.39], "for_holes": [3.65, 4.19]}, "r²SCAN+rVV10_upward_field_MV_per_cm": -3.1}, "r²SCAN+rVV10_surroundings": {"the_emptied_site": {"height_above_the_bottom_cation_plane_A": -1.47, "its_nearest_atoms_before_A": "Ti 2.10; Ti 2.12; Ti 2.21; Hf 2.25; Zr 2.40; O 2.52; O 2.86; O 2.86", "and_after_A": "Ti 2.07; Ti 2.18; Ti 2.25; Hf 2.32; O 2.37; Zr 2.44; N 2.90; O 2.90"}, "electrons_that_the_electrode's_own_atoms_gain_at_the_bottom_and_top_by_Bader": [0.88, 0.01], "cation_planes_from_the_bottom": {"height_A": [0.0, 2.48, 5.02, 7.55, 10.08, 12.62, 15.13, 17.44], "cations'_offset_above_their_layer's_anions_A": [null, 0.25, 0.26, 0.27, 0.26, 0.26, 0.18, null], "that_offset_in_the_bulk_A": [0.29, 0.29, 0.29, 0.29, 0.29, 0.29, 0.29, 0.29], "states_at_the_Fermi_level_per_eV_and_cation": [0.28, 0.017, 0.003, 0.00047, 0.0014, 0.017, 0.064, 0.33], "cations'_mean_Bader_charge_e": [2.12, 2.67, 2.67, 2.67, 2.67, 2.63, 2.54, 1.96], "that_offset_without_the_defect_A": [null, 0.25, 0.26, 0.26, 0.26, 0.26, 0.18, null], "the_defect's_shift_of_the_bands_against_the_Fermi_level_eV": [0.06, -0.06, -0.04, -0.03, -0.03, -0.02, -0.01, -0.01]}}, "r²SCAN+rVV10_structure": {"formula": "O95Hf24Zr24Ti40N30", "cell_A": [[5.245, 0.0, 0.0], [0.005, 15.105, 0.0], [0.889, -7.69, 29.916]], "only_these_atoms_are_printed": "those within 4.5 Å of the defect", "the_emptied_site_x_y_z_A": [4.21, 1.37, -1.47], "atoms_x_y_z_A": "Ti 4.23 1.50 -5.05; N 2.49 13.61 -3.92; N 2.47 1.51 -3.87; N 5.08 0.00 -3.87; N 5.12 3.00 -3.83; N 2.50 4.52 -3.82; Ti 0.74 13.58 -2.83; Ti 3.37 3.01 -2.76; Ti 0.74 4.52 -2.76; Ti 0.75 1.48 -2.73; Ti 3.27 0.01 -2.71; O 1.47 15.00 -1.49; O 4.13 13.57 -1.44; Hf 5.17 14.92 -0.05; Zr 2.55 2.41 -0.01; Hf 5.16 4.89 0.00; O 3.49 0.75 0.70; O 0.84 1.41 0.78; O 1.44 3.86 1.10; O 4.08 3.42 1.10; O 1.52 13.86 1.11; O 4.18 13.52 1.22; Hf 0.22 2.47 2.44; Zr 2.87 14.90 2.47"}, "run_times": ["r²SCAN+rVV10 relaxation of the film's bulk crystal in VASP (12 atoms): 974 s on 32 vCPUs (AMD EPYC).", "r²SCAN+rVV10, PBEsol, LDA, RPBE, TASK band edges of the film's bulk crystal in VASP (12 atoms): 110 s on 32 vCPUs (AMD EPYC).", "HSE06 band edges of the film's bulk crystal in VASP (12 atoms): 2,856 s on 32 vCPUs (AMD EPYC).", "r²SCAN+rVV10 Berry phases and PBEsol optical permittivity of the film's bulk crystal in VASP (12 atoms): 1,084 s on 32 vCPUs (AMD EPYC).", "r²SCAN+rVV10 relaxation of an electrode's bulk crystal in VASP (8 atoms): 752 s on 16 vCPUs (AMD EPYC).", "r²SCAN+rVV10 relaxation and single points of a molecule in VASP (2 atoms): 313 s on 16 vCPUs (AMD EPYC).", "search for an interface's structure with the learned potential PET-MAD, 2 runs (142 atoms): 795 to 835 s each on 32 vCPUs (AMD EPYC).", "first relaxation of a capacitor with the learned potential PET-MAD, 8 runs (178 to 214 atoms): 18 to 47 s each on 8 vCPUs (AMD EPYC, Intel Xeon).", "r²SCAN+rVV10 relaxation of a capacitor in VASP, with steps from PET-MAD, 15 runs (178 to 214 atoms): 3,198 to 11,370 s each on 32 vCPUs (AMD EPYC, Intel Xeon).", "search for a defect's site with the learned potential PET-MAD, 2 runs (214 atoms): 89 to 107 s each on 32 vCPUs (Intel Xeon).", "r²SCAN+rVV10 single point of a capacitor in VASP, with Bader charges by critic2, 2 runs (213 to 214 atoms): 1,994 to 2,504 s each on 32 vCPUs (AMD EPYC).", "PBEsol, LDA, RPBE single points of a capacitor in VASP, 2 runs (213 to 214 atoms): 2,857 to 4,366 s each on 32 vCPUs (AMD EPYC, Intel Xeon).", "PBEsol single point of a capacitor in VASP, 2 runs (213 to 214 atoms): 2,371 to 3,536 s each on 32 vCPUs (AMD EPYC).", "r²SCAN+rVV10 single point of a capacitor with spin in VASP, 2 runs (213 to 214 atoms): 5,934 to 6,648 s each on 32 vCPUs (AMD EPYC).", "TASK single point of a capacitor in VASP (214 atoms): 1,863 s on 32 vCPUs (AMD EPYC).", "r²SCAN+rVV10 band edges and Berry phase of a crystal that repeats the film's middle in VASP (12 atoms): 80 s on 32 vCPUs (AMD EPYC)."]}